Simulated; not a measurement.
{"property": "nucleation of a metal on a surface: a small cluster, flat against heaped", "metal": "Ni", "atoms": 4, "substrate": "monolayer 1T-PtSe₂", "series": ["Ni clusters on monolayer 1T-PtSe₂, by the number of atoms", "Clusters of 4 atoms on monolayer 1T-PtSe₂, by the metal", "Clusters of 4 Ni atoms, by the substrate"], "slab": "It's one free-standing layer. Its cell has 48 atoms.", "method": "Plane-wave PAW DFT, with a dipole correction, a 2×2 k-mesh and 0.03 eV of Gaussian smearing, from which the energies are extrapolated to none. r²SCAN+rVV10 (cutoff 570 eV) chose the structures. PBEsol (420 eV) and rev-vdW-DF2 (420 eV) relaxed those again wherever they give a value, with no wider search. Each of these has its own lattice constant. HSE06+D3(BJ) (420 eV) gives single points on r²SCAN+rVV10's structures. In the DFT code each final energy had a search for lower electronic states with collinear spins, which doesn't try every magnetic order. There is no spin–orbit, zero-point or thermal term, and no vibrations were calculated. The free atom is in each method's lowest state, which needn't be the real atom's.", "search": "The learned potentials PET-MAD-S v1.6.0 and PET-OMat-S v1.0.0 (with D3) and a third one relaxed 466 random, grown and altered starts, and any that split or came within 4.3 Å of its periodic image was dropped. r²SCAN+rVV10 at 450 eV on a 1×1 k-mesh shifted off Γ began to relax 22 of their low structures, and went on with 8, of which 4 had the full settings. A potential also chose some of the relaxations' steps, but every structure here ends on DFT's own forces (at most 0.06 eV/Å, or 0.08 in the other relaxed methods).", "definitions": "A cluster is heaped if an atom sits on top of others, or stands over 1.2 Å above one and clearly further from the slab, so an upright one counts. Any other is called flat, and can be tilted, puckered or even three-dimensional. Either may be a saddle. One under which a bond of the slab has parted counts apart, as reacted. Reactions, alloying and defects weren't searched for. But for their difference, the energies are of the lower of flat and heaped, and a positive binding is a gain.", "known_errors": "This method missed our own marks against measurements. In r²SCAN+rVV10, dimers' binding on metals had a median error of 47% (0.09 eV; always guessing the measured median gives 34%), too strong in 6 of 14, with the right sign in 10 of 11 changes over 0.1 eV. Lone atoms' binding, nearly all on metals, had a median error of 26% (0.53 eV; always guessing the measured median gives 15%), too strong in 21 of 26, with the right sign in 48 of 62 changes over 0.1 eV. Whether the flat cluster of six is the lower gave the observed wetting in 50 of 59 pairs, and wrongly said 'wets' in 9 and 'does not wet' in 0, while guessing that metals alone are wetted gets 50. No nitride, silica or passivated face was among these. A search of twice the effort from another seed, on 25 random pairs of this sort, ended over 0.1 eV lower for 8 of 129 structures and as much higher for 1 (by at most 1.2 eV, or 11% of that one's binding against free atoms). It found 6 forms that the first hadn't, and missed 3. With a denser mesh (and a metal one layer thicker) or a wider sheet, the binding per atom of 12 clusters of four against free atoms moved by at most 0.09 eV (2%). Heaped less flat moved by at most 0.11 eV (10% of its mean size), but for one case whose new search missed the lowest heap, by 2.0 eV.", "doubts": ["Some of these results are doubtful; see the notes after them."], "energies_eV": {"heaped less flat, for the whole cluster (positive if flat is lower)": {"r²SCAN+rVV10": -0.44, "PBEsol": 0.24, "rev-vdW-DF2": -0.03, "HSE06+D3(BJ)": -0.7}, "binding per atom, against lone adatoms": {"r²SCAN+rVV10": 0.32, "PBEsol": 0.17, "rev-vdW-DF2": 0.23, "HSE06+D3(BJ)": 0.6}, "binding of the last atom, against a lone adatom": {"r²SCAN+rVV10": 0.69, "PBEsol": 0.24, "rev-vdW-DF2": 0.3}, "energy per atom over the bulk metal": {"r²SCAN+rVV10": 1.82, "PBEsol": 1.72, "rev-vdW-DF2": 1.69}, "binding per atom, against free atoms": {"r²SCAN+rVV10": 3.03, "PBEsol": 3.74, "rev-vdW-DF2": 3.18, "HSE06+D3(BJ)": 2.23}, "binding against two clusters, of 2 and 2 atoms": {"r²SCAN+rVV10": 1.2, "PBEsol": 0.81, "rev-vdW-DF2": 0.7, "HSE06+D3(BJ)": 1.35}}, "agreement_on_the_sign": {"heaped less flat, for the whole cluster (positive if flat is lower)": "the methods disagree", "binding per atom, against lone adatoms": "all 4 methods agree"}, "reacted_over_the_lowest_intact_in_r²SCAN+rVV10_eV": -3.59, "structures_in_r²SCAN+rVV10": {"surface_cell_ang": [[14.74, 0.0], [7.37, 12.76]], "flat": {"shape": "planar", "raised_atoms": 0, "distances_between_neighbours_ang": [2.46, 2.46, 2.88, 3.0, 3.0], "each_atom's_nearest_in_the_slab_ang": ["Se 2.22, Se 2.39, Se 2.45", "Se 2.22, Se 2.39, Se 2.45", "Se 2.20, Se 2.20", "Se 2.20, Se 2.38, Se 2.38"], "heights_over_the_clean_slab's_highest_atom_but_H_ang": [0.99, 0.99, 1.15, 0.94], "largest_move_of_a_slab_atom_but_H_ang": 0.44, "bader_charge_e": 0.94, "atoms'_Hirshfeld_moments_muB": [0.0, 0.0, 0.0, 0.0], "moment_of_the_cell_muB": 0.0, "highest_filled_and_lowest_empty_level_on_the_mesh_from_the_vacuum_eV": [-4.89, -4.62], "binding_within_the_cluster_lifted_off_and_frozen_eV": 5.39, "binding_of_that_frozen_cluster_to_the_slab_eV": 6.3, "distance_to_its_periodic_image_ang": 11.0, "atoms_from_its_middle_ang": ["Ni -0.58 1.33 -0.03", "Ni 0.86 -1.17 -0.03", "Ni 1.86 1.08 0.14", "Ni -2.14 -1.24 -0.08"], "nearest_slab_atoms_ang": ["Se 2.92 -0.47 -1.01", "Se 1.05 2.77 -1.01", "Se -0.65 -0.38 -1.45", "Se -2.44 -3.39 -1.06", "Se -4.15 -0.42 -1.06", "Se 1.18 -3.39 -1.02", "Se -2.34 2.71 -1.02", "Pt -2.52 -1.45 -2.72", "Pt -0.62 1.82 -2.67", "Pt 1.26 -1.45 -2.67", "Pt 3.05 1.76 -2.33"]}, "heaped": {"shape": "three-dimensional", "raised_atoms": 1, "distances_between_neighbours_ang": [2.27, 2.27, 2.27, 2.39, 2.39, 2.39], "each_atom's_nearest_in_the_slab_ang": ["Se 2.31, Se 2.32", "Se 2.31, Se 2.32", "Se 2.31, Se 2.31", "Se 3.76"], "heights_over_the_clean_slab's_highest_atom_but_H_ang": [1.33, 1.33, 1.33, 3.14], "largest_move_of_a_slab_atom_but_H_ang": 0.2, "bader_charge_e": 0.84, "atoms'_Hirshfeld_moments_muB": [0.5, 0.5, 0.5, 1.0], "moment_of_the_cell_muB": 2.0, "highest_filled_and_lowest_empty_level_on_the_mesh_from_the_vacuum_eV": [-4.44, -4.19], "binding_within_the_cluster_lifted_off_and_frozen_eV": 7.4, "binding_of_that_frozen_cluster_to_the_slab_eV": 4.74, "distance_to_its_periodic_image_ang": 12.3, "atoms_from_its_middle_ang": ["Ni -1.20 0.69 -0.45", "Ni 0.00 -1.38 -0.45", "Ni 1.19 0.69 -0.45", "Ni 0.00 0.00 1.35"], "nearest_slab_atoms_ang": ["Se 0.01 2.27 -1.65", "Se -1.96 -1.14 -1.65", "Se 1.97 -1.14 -1.64", "Pt 1.86 1.07 -3.04", "Pt -1.84 1.07 -3.04", "Pt 0.01 -2.14 -3.04", "Se -3.68 2.13 -1.73", "Se 0.01 -4.27 -1.73", "Se 3.70 2.13 -1.73"]}, "reacted": {"shape": "planar", "distances_between_neighbours_ang": [2.39, 2.4, 2.43, 2.52], "each_atom's_nearest_in_the_slab_ang": ["Se 2.27, Se 2.42, Se 2.43, Pt 2.55, Pt 2.57", "Se 2.28, Pt 2.37, Pt 2.47, Pt 2.50", "Se 2.33, Se 2.37, Se 2.47, Se 2.59, Pt 2.60, Pt 2.62", "Se 2.24, Se 2.28, Se 2.33"], "heights_over_the_clean_slab's_highest_atom_but_H_ang": [0.19, -0.39, -0.05, 0.52], "slab_bonds_parted": {"Pt–Se": 6}, "largest_move_of_a_slab_atom_but_H_ang": 1.81, "bader_charge_e": 1.46, "atoms'_Hirshfeld_moments_muB": [0.2, 0.5, 0.1, 0.6], "moment_of_the_cell_muB": 2.0, "highest_filled_and_lowest_empty_level_on_the_mesh_from_the_vacuum_eV": [-5.3, -4.98], "distance_to_its_periodic_image_ang": 11.2, "atoms_from_its_middle_ang": ["Ni -1.78 0.20 0.12", "Ni -0.13 -1.62 -0.46", "Ni 1.72 -0.16 -0.11", "Ni 0.19 1.59 0.46"], "nearest_slab_atoms_ang": ["Se -1.89 2.37 0.79", "Se 0.09 -0.49 1.50", "Se 2.43 2.02 0.50", "Pt -1.85 -2.54 -1.81", "Se -3.51 -1.47 -0.27", "Pt -0.13 0.42 -1.84", "Se 3.84 -1.43 0.01", "Pt 2.00 -2.45 -1.47", "Pt -3.62 0.62 -1.60", "Se 2.06 -0.28 -2.68", "Pt 3.90 0.76 -1.25", "Se 0.19 -3.50 -2.87", "Se 0.08 2.79 -2.48", "Se -1.73 -4.50 -0.28", "Se -1.99 -0.44 -3.14", "Pt 1.97 3.88 -1.19"]}}, "states_in_HSE06+D3(BJ)": {"flat": {"moment_of_the_cell_muB": 1.5, "work_function_eV": 4.25}, "heaped": {"moment_of_the_cell_muB": 3.0, "work_function_eV": 3.84}, "clean slab": {"band_edges_from_the_vacuum_on_a_3x3_mesh_through_Gamma_eV": [-6.08, -4.12]}, "D3's_part_of_heaped_less_flat_which_can_jump_with_coordination_eV": 0.32}, "lone_adatom": {"binding_against_the_free_atom_eV": {"r²SCAN+rVV10": 2.71, "PBEsol": 3.57, "rev-vdW-DF2": 2.95, "HSE06+D3(BJ)": 1.62}, "in_r²SCAN+rVV10": {"each_atom's_nearest_in_the_slab_ang": ["Se 2.24, Se 2.24, Se 2.24"], "heights_over_the_clean_slab's_highest_atom_but_H_ang": [0.22], "largest_move_of_a_slab_atom_but_H_ang": 0.21, "bader_charge_e": 0.39, "atoms'_Hirshfeld_moments_muB": [0.0], "moment_of_the_cell_muB": 0.0, "highest_filled_and_lowest_empty_level_on_the_mesh_from_the_vacuum_eV": [-5.21, -4.69]}}, "free_atom's_unpaired_electrons": {"r²SCAN+rVV10": 2.0, "PBEsol": 2.0, "rev-vdW-DF2": 2.0, "HSE06+D3(BJ)": 2.0}, "bulk_metal_cohesive_energy_eV": {"r²SCAN+rVV10": 4.85, "PBEsol": 5.46, "rev-vdW-DF2": 4.88}, "clean_slab_in_r²SCAN+rVV10": {"band_edges_from_the_vacuum_on_a_3x3_mesh_through_Gamma_eV": [-5.95, -4.36]}, "other_runs": "Those of the lone adatom, the clean slab and the other references are in this pair's record of two atoms, and each smaller cluster's in its own.", "notes_on_the_results": {"doubts": ["With 2, 3 and 4 Ni a reacted structure lies lower in r²SCAN+rVV10, so the intact ones that the energies use are only metastable.", "The program questioned the state or energy of the flat cluster in HSE06+D3(BJ) (dispersion_reference_change, excitonic_instability), the heaped cluster in HSE06+D3(BJ) (excitonic_instability, unconfirmed_state) and the free atom in rev-vdW-DF2 (unfinished_search)."]}, "run_times": ["relaxations with a learned potential, and not DFT, 5 runs (52 atoms): 1 to 18 s each on one shared H100.", "search for a cluster's structures on the learned potential PET-MAD-S v1.6.0 (52 atoms): 328 s on 8 vCPUs (AMD EPYC).", "search for a cluster's structures on the learned potential PET-OMat-S v1.0.0 (52 atoms): 428 s on 8 vCPUs (AMD EPYC).", "r²SCAN+rVV10 points of a first look at a cluster, in the DFT code, 13 runs (52 atoms): 95 to 262 s each on 8 vCPUs (AMD EPYC).", "r²SCAN+rVV10 points of a first look at a cluster (first steps chosen on PET-OMat-S v1.0.0, corrected to them), in the DFT code, 5 runs (52 atoms): 115 to 182 s each on 8 vCPUs (AMD EPYC).", "r²SCAN+rVV10 points of a first look at a cluster (first steps chosen on PET-MAD-S v1.6.0, corrected to them), in the DFT code, 4 runs (52 atoms): 166 to 339 s each on 8 vCPUs (AMD EPYC).", "r²SCAN+rVV10 points that relax a cluster (first steps chosen on PET-OMat-S v1.0.0, corrected to them), in the DFT code, 3 runs (52 atoms): 97 to 561 s each on 8 vCPUs (AMD EPYC).", "r²SCAN+rVV10 points that relax a cluster (first steps chosen on PET-MAD-S v1.6.0, corrected to them), in the DFT code (52 atoms): 424 s on 8 vCPUs (AMD EPYC).", "r²SCAN+rVV10 points that relax a cluster, in the DFT code, 3 runs (52 atoms): 64 to 294 s each on 8 vCPUs (AMD EPYC).", "r²SCAN+rVV10 points that relax a cluster, with the search for lower states (first steps chosen on PET-MAD-S v1.6.0, corrected to them), in the DFT code (52 atoms): 732 s on 16 vCPUs (AMD EPYC).", "r²SCAN+rVV10 points that relax a cluster, with the search for lower states, in the DFT code, 3 runs (52 atoms): 494 to 866 s each on 16 vCPUs (AMD EPYC).", "PBEsol points that relax a cluster, with the search for lower states, in the DFT code, 2 runs (52 atoms): 302 to 632 s each on 16 vCPUs (AMD EPYC, Intel Xeon).", "rev-vdW-DF2 points that relax a cluster, with the search for lower states, in the DFT code, 2 runs (52 atoms): 355 to 1,023 s each on 16 vCPUs (Intel Xeon).", "HSE06+D3(BJ) single point of a cluster on its slab, with the search for lower states, in the DFT code (52 atoms): 735 s on one H100.", "r²SCAN+rVV10 single points of a cluster lifted off its slab, with the search for lower states, in the DFT code, 2 runs (4 atoms): 366 to 405 s each on 8 vCPUs (AMD EPYC).", "HSE06+D3(BJ) single point of a cluster on its slab, with the search for lower states, in the DFT code (52 atoms): 11,585 s on 32 vCPUs (AMD EPYC 9755)."]}